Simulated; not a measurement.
{"formula": "Hf5ZnIn3", "space_group": "P6_3/mcm", "property": "magnetic ground state among collinear orders", "method": {"name": "r²SCAN", "program": "dft", "known_error": "On metals with no moment on V to Ni or in an f shell in our tests, it told rightly whether a magnet has a net moment or is an antiferromagnet in 4 of 7, gave moments to 7 of 18 that have no magnetic order, and made weak magnets' moments several times too large. Its competing phases and elements may have used any of our builds. Put on one zero, their energies agreed within 0.13 meV per atom in nine of ten, but about one magnetic run in fifty ended in another state."}, "notes": ["The moments are spins alone, and a site's is that within a sphere whose radius is about 0.4 of its atom's shortest bond.", "A label such as Hf1 counts that element's sites, in the structure's order.", "The values with spin–orbit coupling rest on a further run, with no atom moved and the spins started along c. All the others leave it out."], "caution": "Some of these results are doubtful; see the notes after them.", "values": {"magnetic_order": "antiferromagnetic", "kind_of_order_is_decided_in_this_method": true, "net_moment_μB_per_formula_unit": 0.0, "site_moments_μB": {"Hf1": [0.2, -0.2]}, "with_spin_orbit": {"sizes_of_spin_moments_μB": {"Hf": {"from": 0.0, "to": 0.2}}}, "without_it_on_the_same_k_points": {"sizes_of_spin_moments_μB": {"Hf": {"from": 0.0, "to": 0.2}}}, "list_of_orders": [{"order": "the ground state's order (spins opposed in half of the Hf1–Hf1 pairs at 2.93 Å and all at 4.96 Å)", "energy_meV_per_magnetic_atom": -12.0}, {"order": "spins opposed in half of the Hf1–Hf1 pairs at 2.93 Å and 2/3 at 4.96 Å", "energy_meV_per_magnetic_atom": -9.3}, {"order": "spins opposed in half of the Hf1–Hf1 pairs at 2.93 Å and 1/3 at 4.96 Å", "energy_meV_per_magnetic_atom": -6.4}, {"order": "parallel spins (0.1 μB on Hf)", "energy_meV_per_magnetic_atom": -5.2}, {"order": "no moments", "energy_meV_per_magnetic_atom": 0}]}, "structure": {"cell": {"a": 8.59, "c": 5.876}, "sites": [["Hf", "4d", "1/3", "2/3", 0], ["Hf", "6g", 0.2693, 0, 0.25], ["Zn", "2b", 0, 0, 0], ["In", "6g", 0.6173, 0, 0.25]], "relaxed_in": "r²SCAN", "starting_structure": "a guess, made by putting other elements into another crystal's structure, and relaxing or resizing it with learned potentials"}, "ground_state": {"method": "r²SCAN", "program": "dft", "energy_above_hull_meV_per_atom": 4}, "notes_on_the_results": {"notes": ["By their coarse meshes of k-points, the list's energies can be several meV off.", "Spins are opposed in half of the Hf1–Hf1 pairs at 2.94 Å. Only some starts reach its moments, and DFT often gives such a metal moments that the real one lacks, so this one's may not be real.", "This is the lowest state found from 15 collinear starts. The list's distances and energies, per magnetic atom, are from rougher runs with fewer k-points, on the structure relaxed from parallel spins. With the two compared states relaxed and with the full k-points, this state lies 8.2 meV per magnetic atom below the state without moments. The list leaves out further states, from −3.5 up. The atoms that count as magnetic here are 2/5 of the Hf."]}}